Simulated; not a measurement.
{"formula": "ScSnF7", "space_group": "P2_1", "property": "Bader charges", "method": {"name": "r²SCAN, with Bader's analysis of the density", "program": "our DFT code", "known_error": "In our tests on over 100 crystals, our DFT code's and VASP's mean charges of an element differed by 0.01 e in the median, and by about 0.3 e at most, in perchlorates, where our DFT code's match a calculation with all the electrons."}, "notes": ["A Bader charge is not an oxidation state: in a salt it's usually smaller, and in an alloy it also counts how the atoms share the space.", "Our own script averages the atoms' charges, and gives any maximum of the density on a bond between two like atoms of a non-metal or metalloid to those atoms.", "The values leave out spin–orbit coupling.", "The remaining notes are on the crystal's structure and ground state.", "The gap of a halide in r²SCAN is typically 25 to 35% too narrow, by our tests."], "structure": {"cell": {"a": 5.666, "b": 5.449, "c": 7.939, "beta": 104.25}, "sites": [["Sc", "2a", 0.1457, 0, 0.1868], ["Sn", "2a", 0.3229, -0.0012, 0.7289], ["F", "2a", 0.0205, 0.2567, 1.0009], ["F", "2a", 0.0421, 0.7745, 0.7009], ["F", "2a", 0.1199, 0.2972, 0.7126], ["F", "2a", 0.2743, 0.9902, 0.4772], ["F", "2a", 0.3831, 0.9777, 0.9811], ["F", "2a", 0.3828, 0.7041, 0.2529], ["F", "2a", 0.4529, 0.2168, 0.2626]], "relaxed_in": "r²SCAN", "starting_structure": "a guess, made by putting other elements into another crystal's structure, and relaxing or resizing it with learned potentials"}, "values": {"mean_charges_e": {"Sc": 2.32, "Sn": 2.89, "F": -0.74}, "mean_basin_volumes_Å3": {"Sc": 8.1, "Sn": 9.2, "F": 14.1}}, "ground_state": {"method": "r²SCAN", "program": "our DFT code", "energy_above_hull_meV_per_atom": 5, "magnetic_order": "none"}, "notes_on_the_results": {"notes": ["The basins leave out 2% of the cell, where the density is under 0.001 electrons per bohr³.", "The remaining notes are on the crystal's structure and ground state.", "The crystal lies 5 meV per atom above another structure of this formula, one built by analogy with a form of SmSnF₇, in space group P2_1/c."]}, "run_times": {"this_property": ["Our DFT code, r²SCAN single point with Bader charges (18 atoms, 180 k-points): 12 s on 16 vCPUs (AMD EPYC)."]}}